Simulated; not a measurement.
{"series": "N₂ molecules in amorphous In–Zn oxide (In:Zn = 1:2)", "what_changes": "the site", "about": "These values are gathered from the members' own records, and the series may have further members that aren't given here. A pair of members is compared in the methods that have both. The methods disagree on it if two put it in opposite orders, each by more than any stated margin, and it's otherwise too close to tell if one is within that margin. Signs are counted likewise. A percentage is null where the mean size is within the margin. Agreement between methods doesn't show that they're right.", "quantities": [{"quantity": "the barrier of the lowest hop found at charge 0 (N₂ moves to another place), in eV", "methods_and_checks": ["Plane-wave PAW DFT in our DFT code, in periodic amorphous cells of about 72 metal atoms that a learned potential quenched and r²SCAN relaxed. r²SCAN found the structures, and the hybrids are single points there. DD-PBE0 has 1/ε∞ of exact exchange, and HISS is a double range-separated hybrid. Each site is an O that was chosen beside its cell's widest void. \"HSE06, relaxed\" is no single point, but has each structure converged again in HSE06. At each charge DFT relaxed starting structures about the site. Where a first round of those gave a form of the wanted sort, with an even number of electrons, a learned potential proposed more. The lowest form of that sort was taken, which needn't be the lowest in the cell. Where hops were searched, it then settled, step by step, into any lower minimum that it reaches with its charge kept, either over less than 0.2 eV or, if that minimum is no hop away, by a way no higher than its lowest hop. The film wasn't annealed about it. Only whole, neutral N₂ was searched. The first starts lay within about 3.5 Å of the chosen O, and were followed wherever they relaxed to. No dispersion correction was added, which would lower a molecule's energy in the film. Its turning and rattling are treated as harmonic vibrations, which is crude in a wide void. A hop moves the defect by over 1.5 Å, or changes which anions are bonded to each other. It keeps its charge all the way, and in r²SCAN has a barrier back of at least 0.15 eV. Ways on which the charge leaves for a band weren't aimed at, and don't count. A hop may only cross the void that it's in, and leaving that can take several times as much, so the lowest doesn't show how mobile it is. It starts beside its cell's widest void, so the barriers to leaving that are probably higher than those between narrower places. A hop's barrier is r²SCAN's highest saddle over the start, with no zero-point energy or correction for images. Where it has several, those within 0.1 eV of that one were tested too, and some lower ones, as where its prefactor is large. Its rate adds the waiting time over any of them that lengthens the wait by a quarter or more in some method. An untested one may still be the slowest. A rate is along that one way, and counts no time in any minimum but the start. A hop's end may fall further. A single hop may be undone, so these aren't the activation energies of diffusion. A hop is a site's lowest of its sort in r²SCAN, even where the defect would sooner ionise. A site has no value where none of that sort was converged, and may have none where its search suggests a lower one, so those that have one needn't be typical. Nor has it one in a method in which the hop is shallow, with a filled level at its start or a counted saddle over the conduction edge or within 0.3 eV of it. Of a site's hops that end with the same sort of bonds among anions, only the lowest counts, and none does where a lower way was left unjoined. At 14 sites of seven such defects in two compositions, r²SCAN's search was repeated with about twice the starts and paths. Two, of F and Cl in an O's place, found lower starts and hadn't ended. Of the others' 14 lowest barriers, eight stayed within 0.05 eV, and six fell, by 3 to 23%, so a lower hop is often missed. Converged again in cells four times as large, in r²SCAN at the lower cutoff, 13 barriers moved by 0.06 eV (root mean square; 4% of their mean), and one of them by about 20%. Another, which moves 26 atoms, didn't converge there. At the same structures, 94 r²SCAN barriers, none of them O₂'s, differed in VASP by 0.05 eV (root mean square; 4% of their mean), and the oxide ion's by 9%. Against the RPA at the same structures, 131 barriers of F, Cl, N₂ and the oxide ion differed by 8% in r²SCAN, 4% in HSE06, 5% in DD-PBE0 and 14% in HISS (root mean squares, over their mean of 1.3 eV). These defects' prefactors weren't tested, and nor was the harmonic approximation. We know of no measured barrier or rate that is surely this defect's, so these values are unchecked."], "members": [{"member": "cell 1, site 149", "note": "Its defect led to a lower form of the cell.", "r²SCAN": 1.9, "HSE06": 1.99, "DD-PBE0": 1.99, "HISS": 2.28, "HSE06, relaxed": 2.0}, {"member": "cell 2, site 121", "r²SCAN": 1.56, "HSE06": 1.5, "DD-PBE0": 1.51, "HISS": 1.57, "HSE06, relaxed": 1.5}, {"member": "cell 3, site 130", "r²SCAN": 0.29, "HSE06": 0.26, "DD-PBE0": 0.26, "HISS": 0.28, "HSE06, relaxed": 0.27}, {"member": "cell 4, site 121", "r²SCAN": 2.41, "HSE06": 2.46, "DD-PBE0": 2.46, "HISS": 2.53, "HSE06, relaxed": 2.46}, {"member": "cell 5, site 106", "r²SCAN": 2.24, "HSE06": 2.39, "DD-PBE0": 2.39, "HISS": 2.53, "HSE06, relaxed": 2.38}, {"member": "cell 6, site 150", "r²SCAN": 1.68, "HSE06": 1.72, "DD-PBE0": 1.72, "HISS": 1.76, "HSE06, relaxed": 1.7}, {"member": "cell 7, site 124", "r²SCAN": 1.56, "HSE06": 1.5, "DD-PBE0": 1.51, "HISS": 1.44, "HSE06, relaxed": 1.51}], "agreement": {"margin": 0.05, "all methods": {"on_each_member's_sign": {"agree": 7, "disagree": 0}, "on_each_pair's_order": {"agree": 19, "disagree": 0, "too_close_to_tell": 2}}, "HSE06 against r²SCAN": {"on_each_member's_sign": {"agree": 7, "disagree": 0}, "on_each_pair's_order": {"agree": 20, "disagree": 0, "too_close_to_tell": 1}, "mean_difference": 0.0257, "mean_absolute_difference_as_percent_of_the_mean_size": 4.1, "mean_absolute_difference_in_changes_between_members_as_percent_of_their_mean_size": 12.5}, "DD-PBE0 against r²SCAN": {"on_each_member's_sign": {"agree": 7, "disagree": 0}, "on_each_pair's_order": {"agree": 20, "disagree": 0, "too_close_to_tell": 1}, "mean_difference": 0.0286, "mean_absolute_difference_as_percent_of_the_mean_size": 4.0, "mean_absolute_difference_in_changes_between_members_as_percent_of_their_mean_size": 11.9}, "HISS against r²SCAN": {"on_each_member's_sign": {"agree": 7, "disagree": 0}, "on_each_pair's_order": {"agree": 19, "disagree": 0, "too_close_to_tell": 2}, "mean_difference": 0.107, "mean_absolute_difference_as_percent_of_the_mean_size": 8.7, "mean_absolute_difference_in_changes_between_members_as_percent_of_their_mean_size": 27.4}, "HSE06, relaxed against r²SCAN": {"on_each_member's_sign": {"agree": 7, "disagree": 0}, "on_each_pair's_order": {"agree": 20, "disagree": 0, "too_close_to_tell": 1}, "mean_difference": 0.0257, "mean_absolute_difference_as_percent_of_the_mean_size": 3.8, "mean_absolute_difference_in_changes_between_members_as_percent_of_their_mean_size": 12.0}}}, {"quantity": "the formation energy at charge 0, in eV", "methods_and_checks": ["Plane-wave PAW DFT in our DFT code, in periodic amorphous cells of about 72 metal atoms that a learned potential quenched and r²SCAN relaxed. r²SCAN found the structures, and the hybrids are single points there. DD-PBE0 has 1/ε∞ of exact exchange, and HISS is a double range-separated hybrid. Each site is an O that was chosen beside its cell's widest void. \"HSE06, relaxed\" is no single point, but has each structure converged again in HSE06. At each charge DFT relaxed starting structures about the site. Where a first round of those gave a form of the wanted sort, with an even number of electrons, a learned potential proposed more. The lowest form of that sort was taken, which needn't be the lowest in the cell. Where hops were searched, it then settled, step by step, into any lower minimum that it reaches with its charge kept, either over less than 0.2 eV or, if that minimum is no hop away, by a way no higher than its lowest hop. The film wasn't annealed about it. Only whole, neutral N₂ was searched. The first starts lay within about 3.5 Å of the chosen O, and were followed wherever they relaxed to. No dispersion correction was added, which would lower a molecule's energy in the film. Its turning and rattling are treated as harmonic vibrations, which is crude in a wide void. A formation energy counts from the free molecule at rest. A site that has no such form, as one that traps nothing, has no value. At 30 sites of ten such defects in three compositions, r²SCAN's search was repeated with up to twice the starts and other random shakes. Of their 55 forms, 51 kept their energy within 0.05 eV. The other four differed by 0.3 to 0.5 eV (20 to 35% of r²SCAN's mean gap), two each way, so a search can miss a lower form. In cells four times as large, relaxed again in r²SCAN at the lower cutoff and with no new search, 55 formation energies moved by 0.13 eV, and 39 levels by 0.12 (root mean squares; both about 9% of that gap). Those of charged added O, of two holes and of two trapped electrons moved by up to 0.5. At the same structures, 16 r²SCAN levels differed in VASP by 0.04 eV, and 47 formation energies by 0.08 (root mean squares; 3 and 6% of that gap). No energy or level of this defect in an amorphous film was compared with a measurement, so those and their trends with composition are unchecked."], "members": [{"member": "cell 1, site 149", "note": "Its defect led to a lower form of the cell.", "r²SCAN": 1.26, "HSE06": 1.61, "DD-PBE0": 1.59, "HISS": 1.3, "HSE06, relaxed": 1.6}, {"member": "cell 2, site 121", "r²SCAN": 1.23, "HSE06": 1.74, "DD-PBE0": 1.72, "HISS": 1.57, "HSE06, relaxed": 1.73}, {"member": "cell 3, site 130", "r²SCAN": 1.05, "HSE06": 1.49, "DD-PBE0": 1.46, "HISS": 1.3, "HSE06, relaxed": 1.49}, {"member": "cell 4, site 121", "r²SCAN": 1.18, "HSE06": 1.61, "DD-PBE0": 1.59, "HISS": 1.48, "HSE06, relaxed": 1.62}, {"member": "cell 5, site 106", "r²SCAN": 1.27, "HSE06": 1.64, "DD-PBE0": 1.62, "HISS": 1.43, "HSE06, relaxed": 1.65}, {"member": "cell 6, site 150", "r²SCAN": 0.73, "HSE06": 1.12, "DD-PBE0": 1.1, "HISS": 1.0, "HSE06, relaxed": 1.12}, {"member": "cell 7, site 124", "r²SCAN": 2.23, "HSE06": 2.71, "DD-PBE0": 2.69, "HISS": 2.67, "HSE06, relaxed": 2.7}], "agreement": {"margin": 0.05, "all methods": {"on_each_member's_sign": {"agree": 7, "disagree": 0}, "on_each_pair's_order": {"agree": 14, "disagree": 1, "too_close_to_tell": 6}}, "HSE06 against r²SCAN": {"on_each_member's_sign": {"agree": 7, "disagree": 0}, "on_each_pair's_order": {"agree": 15, "disagree": 0, "too_close_to_tell": 6}, "mean_difference": 0.424, "mean_absolute_difference_as_percent_of_the_mean_size": 33.2, "mean_absolute_difference_in_changes_between_members_as_percent_of_their_mean_size": 14.9}, "DD-PBE0 against r²SCAN": {"on_each_member's_sign": {"agree": 7, "disagree": 0}, "on_each_pair's_order": {"agree": 15, "disagree": 0, "too_close_to_tell": 6}, "mean_difference": 0.403, "mean_absolute_difference_as_percent_of_the_mean_size": 31.5, "mean_absolute_difference_in_changes_between_members_as_percent_of_their_mean_size": 14.7}, "HISS against r²SCAN": {"on_each_member's_sign": {"agree": 7, "disagree": 0}, "on_each_pair's_order": {"agree": 14, "disagree": 1, "too_close_to_tell": 6}, "mean_difference": 0.257, "mean_absolute_difference_as_percent_of_the_mean_size": 20.1, "mean_absolute_difference_in_changes_between_members_as_percent_of_their_mean_size": 32.1}, "HSE06, relaxed against r²SCAN": {"on_each_member's_sign": {"agree": 7, "disagree": 0}, "on_each_pair's_order": {"agree": 15, "disagree": 0, "too_close_to_tell": 6}, "mean_difference": 0.423, "mean_absolute_difference_as_percent_of_the_mean_size": 33.1, "mean_absolute_difference_in_changes_between_members_as_percent_of_their_mean_size": 14.1}}}]}